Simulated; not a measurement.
{"formula": "Sr2Mg3Si4", "space_group": "C2/m", "property": "plasma frequency and Fermi velocity", "method": {"name": "r²SCAN", "program": "The DFT code and BoltzTraP2 26.3.1", "known_error": "In our tests on 28 metals, its plasma frequencies missed the measured ones by 13% in the median and were mostly too high, most of all in the magnets Fe and FeSn, at 1.7 and 2.6 times the measured."}, "notes": ["BoltzTraP2 interpolated the bands from 2999 irreducible k-points. The sums over the Fermi surface are at 300 K, without spin–orbit coupling. The plasma frequency is Drude's, unscreened. All electrons are taken to have one mean free path λ, which isn't calculated. Correlations that make electrons heavier are left out."], "values": {"plasma_frequency_eV": 1.87, "rms_fermi_velocity_1e5_m_per_s": 3.31, "resistivity_times_mean_free_path_1e-16_ohm_m2": 50.4, "lowest_plasma_frequency_eV": 1.39, "highest_plasma_frequency_eV": 2.13, "resistivity_times_mean_free_path_along_best_axis_1e-16_ohm_m2": 41.3, "resistivity_times_mean_free_path_along_worst_axis_1e-16_ohm_m2": 83.6}, "structure": {"cell": {"a": 12.032, "b": 4.494, "c": 15.184, "beta": 94.77}, "sites": [["Sr", "4i", 0.0548, 0, 0.3651], ["Sr", "4i", 0.1509, 0, 0.0907], ["Mg", "4i", 0.1135, 0, 0.8475], ["Mg", "4i", 0.2219, 0, 0.569], ["Mg", "4i", 0.3318, 0, 0.2953], ["Si", "4i", 0.289, 0, 0.7481], ["Si", "4i", 0.4016, 0, 0.4714], ["Si", "4i", 0.4331, 0, 0.0543], ["Si", "4i", 0.4845, 0, 0.7943]], "relaxed_in": "r²SCAN", "starting_structure": "a guess, made by putting other elements into another crystal's structure, and relaxing or resizing it with learned potentials"}, "ground_state": {"method": "r²SCAN", "program": "dft", "energy_above_hull_meV_per_atom": 2, "magnetic_order": "none"}, "notes_on_the_results": {"notes": ["The plasma frequency is 2.13 eV along b, 2.02 at 3° from the normal to the bc plane and 1.39 at 3° from c, with a root mean square of 1.87. On their own k-mesh, these sums have 0.28 states per eV and atom at the Fermi level.", "The resistivity times λ is 41.3 × 10⁻¹⁶ Ω m² at 2° from the normal to the bc plane, 42.8 along b and 83.6 at 2° from c, with a harmonic mean of 50.4."]}, "run_times": {"this_property": ["r²SCAN single point with band energies, 10 runs (18 atoms, 120 k-points): from 16 s (bands at 60 k-points) to 97 s (bands at 1,500 k-points) on 16 vCPUs (AMD EPYC), summing to 8.5 min.", "BoltzTraP2, band interpolation and Boltzmann transport, 5 runs (18 atoms, 7 bands): from 2 s (60 irreducible k-points) to 43 s (2,999 irreducible k-points) on 4 vCPUs (Intel Xeon), summing to 56 s.", "Together these used 2.3 vCPU-hours."]}}